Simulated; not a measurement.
{"property": "segregation of a dopant, solute or vacancy to a planar fault", "host": "GaP", "host_structure": "zinc-blende", "fault": "coherent twin boundary on (1 1 1)", "guest": "interstitial H, at a charge of +1", "series": ["Interstitials at the coherent twin boundary on (1 1 1) in zinc-blende GaP"], "definition": "A segregation energy is that of the cell with the guest at a site, less that with it at the reference, 9.3 Å from the fault's middle. A negative one means that the fault binds the guest. The twin is a rotated one, which keeps the crystal's polarity. The cell has a uniform background of opposite charge, and no free carriers. The record is for this charge alone, which needn't be the stable one. The fault is polar: in r²SCAN an electron's potential energy steps by −0.003 eV across it, as the height rises towards the cation face. So a positive guest lies 0.003 eV higher anywhere above the fault, until free carriers screen the step. Its energies are shifted to count from the crystal on the other side, with the repeated cell's own field taken out. Every method takes r²SCAN's step, so they agree more than they otherwise would. ", "method": "r²SCAN in VASP 6.6.1, with plane waves and PAW, in a fixed periodic cell of 288 sites, in which the faults lie 19 Å apart and the guest 13.4 Å from its images. The learned potential PET-MAD, which knows no charge, relaxed 32 starts, in the empty spheres and bonds near the fault and far from it. r²SCAN relaxed every atom from 15 starts, among them the potential's lowest forms, shaken and without symmetry. It took the PAW files P, Ga and H, and our own optimiser moved the atoms. Any Bader charges are critic2's, on VASP's grid, and any moments are within the PAW spheres. The plane waves had a cutoff of 350 eV, with Gaussian smearing of 0.01 eV, and energies are taken to zero width. The k-mesh was 2×2×1, shifted off Γ. Each final structure was run with and without spin, unless it had closed shells and a gap of over 0.4 eV, and the lower state kept. HSE06 and PBEsol repeated the main sites as single points on r²SCAN's structures, at 350 and 350 eV. The structures were scaled by 1.001 for PBEsol, which brings the pure host to that functional's own volume. HSE06 began from r²SCAN's spin, at the one k-point (¼, ¼, ¼) and with a coarser grid for the orbitals, and its energies add r²SCAN's change from those to its own mesh and grid. There is no spin–orbit coupling, and no vibration or temperature. Neighbours are listed out to 2.89 Å, or to 1.22 times the nearest one's distance if that is more. The clean fault's and the perfect crystal's values are from smaller cells, with their own meshes and cutoffs. VASP's warning BRMIX is harmless where it comes from starting a charged cell with neutral atoms' densities.", "known_errors": "No segregation energy has been checked against a measurement. Wider or longer cells moved ten guests' energies by 0.003 eV (3%) on average, and at most by 0.019. A search with about three times the starts, and harder shakes, changed one of 32 cases drawn at random by over 0.01 eV: an interstitial H, by 0.08. None of those guests had a lone pair. Any checks and tests that are quoted were made in another program, our DFT code, on like cells. On 33 cases in semiconductors, the two programs' segregation energies differed on average by 0.005 eV (2%) in r²SCAN and 0.004 (2%) in HSE06, and at most by 0.04 of 1.5 eV.", "segregation_energy_on_the_lowest_site_found_in_the_fault's_own_layers_eV": {"r2SCAN": -0.044, "HSE06": -0.039, "PBEsol": -0.044}, "agreement": "The methods agree on the sign. They span 0.005, or 12% of their mean size.", "sites": [{"height_ang": 0.13, "segregation_energy_eV": {"r2SCAN": -0.044, "HSE06": -0.039, "PBEsol": -0.044}, "r2SCAN": {"neighbours_ang": "1 P at 1.421, 1 Ga at 1.899", "bader_charge_e": -0.5, "gap_on_a_mesh_that_misses_the_band_edges_eV": 1.61}}, {"height_ang": 1.47, "segregation_energy_eV": {"r2SCAN": 0.001}, "r2SCAN": {"neighbours_ang": "1 P at 1.416, 1 Ga at 1.906", "bader_charge_e": -0.5, "gap_on_a_mesh_that_misses_the_band_edges_eV": 1.48}}, {"height_ang": -1.62, "segregation_energy_eV": {"r2SCAN": -0.005}, "r2SCAN": {"neighbours_ang": "1 P at 1.419, 1 Ga at 1.900", "bader_charge_e": -0.5, "gap_on_a_mesh_that_misses_the_band_edges_eV": 1.42}}, {"height_ang": -2.58, "segregation_energy_eV": {"r2SCAN": 0.441}, "r2SCAN": {"neighbours_ang": "1 P at 1.422, 1 Ga at 2.429, 1 Ga at 2.506, 1 Ga at 2.529, 1 P at 2.697, 1 P at 2.774, 1 P at 2.797", "bader_charge_e": -0.4, "gap_on_a_mesh_that_misses_the_band_edges_eV": 1.11}}, {"height_ang": -3.05, "segregation_energy_eV": {"r2SCAN": 0.012}, "r2SCAN": {"neighbours_ang": "1 P at 1.417, 1 Ga at 1.895", "bader_charge_e": -0.5, "gap_on_a_mesh_that_misses_the_band_edges_eV": 1.58}}, {"height_ang": 3.27, "segregation_energy_eV": {"r2SCAN": -0.014}, "r2SCAN": {"neighbours_ang": "1 P at 1.418, 1 Ga at 1.923", "bader_charge_e": -0.5, "gap_on_a_mesh_that_misses_the_band_edges_eV": 1.64}}, {"height_ang": 4.66, "segregation_energy_eV": {"r2SCAN": 0.009}, "r2SCAN": {"neighbours_ang": "1 P at 1.418, 1 Ga at 1.896", "bader_charge_e": -0.5, "gap_on_a_mesh_that_misses_the_band_edges_eV": 1.54}}, {"height_ang": -5.75, "segregation_energy_eV": {"r2SCAN": 0.459}, "r2SCAN": {"neighbours_ang": "1 P at 1.422, 1 Ga at 2.419, 1 Ga at 2.518, 1 Ga at 2.528, 1 P at 2.685, 1 P at 2.785, 1 P at 2.794", "bader_charge_e": -0.4, "gap_on_a_mesh_that_misses_the_band_edges_eV": 1.15}}, {"height_ang": -7.99, "segregation_energy_eV": {"r2SCAN": 0.009}, "r2SCAN": {"neighbours_ang": "1 P at 1.418, 1 Ga at 1.896", "bader_charge_e": -0.5, "gap_on_a_mesh_that_misses_the_band_edges_eV": 1.55}}, {"height_ang": -8.85, "segregation_energy_eV": {"r2SCAN": 0.46}, "r2SCAN": {"neighbours_ang": "1 P at 1.421, 1 Ga at 2.467, 1 Ga at 2.481, 1 Ga at 2.521, 1 P at 2.727, 1 P at 2.743, 1 P at 2.783", "bader_charge_e": -0.4, "gap_on_a_mesh_that_misses_the_band_edges_eV": 1.13}}, {"height_ang": -9.35, "role": "the reference", "stands_at_eV": 0.0, "r2SCAN": {"neighbours_ang": "1 P at 1.419, 1 Ga at 1.897", "bader_charge_e": -0.5, "gap_on_a_mesh_that_misses_the_band_edges_eV": 1.57}}], "clean_fault_r2SCAN": {"energy_mJ_per_m2": 20.4, "expansion_along_the_normal_ang": 0.013, "volume_for_each_site_ang3": 20.43}, "perfect_crystal_r2SCAN": {"space_group": "F-43m (216)", "unstrained_cell_to_which_the_indices_refer": {"a_ang": 5.466, "b_ang": 5.466, "c_ang": 5.466, "alpha": 90.0, "beta": 90.0, "gamma": 90.0}, "bulk_modulus_at_fixed_shape_and_sites_GPa": 91, "unstrained_gap_on_its_own_denser_mesh_eV": 1.9}, "structures_r2SCAN": {"about": "The atoms are those nearest the guest, in Å from it, with z along the fault's normal.", "cell_ang": [[11.596, -6.695, 0.0], [0.0, 13.39, 0.0], [0.0, 0.0, 37.899]], "at_a_height_of_0.13_ang": ["H 0.000 0.000 0.000", "P -0.030 0.000 1.421", "Ga -0.037 0.001 -1.899", "Ga 1.981 1.163 1.936", "Ga -0.033 -2.325 1.931", "Ga -2.046 1.162 1.927", "P 1.951 1.147 -2.162", "P -0.034 -2.293 -2.162", "P -2.023 1.148 -2.162", "P 3.837 -0.003 1.066", "P 1.899 3.353 1.066", "P 1.906 -3.351 1.065", "P -1.972 -3.350 1.065", "P -1.966 3.355 1.065", "P -3.905 -0.004 1.065", "Ga 3.849 -0.021 -1.313", "Ga 1.890 3.374 -1.312", "Ga 1.927 -3.352 -1.313", "Ga -1.994 -3.353 -1.313", "Ga -1.958 3.376 -1.313", "Ga -3.919 -0.022 -1.313"], "at_the_reference": ["H 0.000 0.000 0.000", "P -0.047 0.008 1.418", "Ga -0.060 0.011 -1.896", "Ga 1.963 -1.153 1.936", "Ga -0.051 2.334 1.927", "Ga -2.063 -1.153 1.922", "P 1.928 1.155 -2.153", "P -0.056 -2.283 -2.153", "P -2.044 1.157 -2.153", "P 3.816 0.012 1.060", "P 1.880 -3.342 1.061", "P 1.886 3.359 1.058", "P -1.984 -3.344 1.058", "Ga 3.826 -0.018 -1.308", "P -1.990 3.359 1.059", "Ga 1.909 -3.338 -1.307", "P -3.922 0.013 1.058", "Ga 1.863 3.385 -1.309", "Ga -2.019 -3.340 -1.309", "Ga -1.973 3.387 -1.308", "Ga -3.939 -0.018 -1.309"]}, "run_times": ["r²SCAN relaxation of the perfect crystal, in VASP (2 atoms): 101 s on 16 vCPUs (AMD EPYC).", "r²SCAN relaxation of a fault, with single points of it and of the perfect crystal, in VASP, 2 runs (24 to 44 atoms): 534 to 1,458 s each on 32 vCPUs (AMD EPYC).", "a search of a guest's sites and forms on the learned potential PET-MAD (288 atoms): 564 s on 16 vCPUs (AMD EPYC).", "r²SCAN runs of the wide cell without a guest, in VASP, 2 runs (288 atoms): 1,032 to 5,786 s each on 32 vCPUs (AMD EPYC, Intel Xeon).", "r²SCAN relaxation and single point of a guest at one site, in VASP, 15 runs (289 atoms): 3,748 to 19,781 s each on 32 vCPUs (AMD EPYC, Intel Xeon).", "HSE06 single points on r²SCAN's structures, in VASP, 2 runs (289 atoms): 5,693 to 6,322 s each on 32 vCPUs (AMD EPYC).", "PBEsol search for the perfect crystal's volume, in VASP (2 atoms): 11 s on 16 vCPUs (AMD EPYC).", "PBEsol single points on r²SCAN's structures, in VASP, 2 runs (289 atoms): 552 to 582 s each on 32 vCPUs (AMD EPYC)."]}